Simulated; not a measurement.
{"formula": "Fr2PdO2", "space_group": "Immm", "property": "Bader charges", "method": {"name": "r²SCAN, with Bader's analysis of the density", "program": "our DFT code", "known_error": "In our tests on over 100 crystals, our DFT code's and VASP's mean charges of an element differed by 0.01 e in the median, and by about 0.3 e at most, in perchlorates, where our DFT code's match a calculation with all the electrons."}, "notes": ["A Bader charge is not an oxidation state: in a salt it's usually smaller, and in an alloy it also counts how the atoms share the space.", "Our own script averages the atoms' charges, and gives any maximum of the density on a bond between two like atoms of a non-metal or metalloid to those atoms.", "The values leave out spin–orbit coupling.", "The remaining notes are on the crystal's structure and ground state.", "Nearly all the compounds of Fr from which the hull is built are copies of like elements' compounds, so a missing competing phase is likelier than usual."], "caution": "The crystal's structure or ground state is in some doubt; see the notes after the results.", "structure": {"cell": {"a": 3.398, "b": 6.462, "c": 9.905}, "sites": [["Fr", "4i", 0, 0, 0.319], ["Pd", "2b", 0, 0.5, 0.5], ["O", "4g", 0, 0.1991, 0]], "relaxed_in": "r²SCAN", "starting_structure": "a guess, made by putting other elements into another crystal's structure, with its cell estimated from like compounds, by learned potentials and a fit to DFT's volumes"}, "values": {"mean_charges_e": {"Fr": 0.79, "Pd": 0.63, "O": -1.11}, "mean_basin_volumes_Å3": {"Fr": 31.2, "Pd": 18.2, "O": 14.1}}, "ground_state": {"method": "r²SCAN", "program": "our DFT code", "energy_above_hull_meV_per_atom": 113, "magnetic_order": "none"}, "notes_on_the_results": {"notes": ["The remaining notes are on the crystal's structure and ground state.", "In our tests on compounds of Rh, Ir, Pd, Pt or Au with oxygen or a halogen, so narrow a gap in r²SCAN was typically 45 to 65% narrower than HSE06's, which may itself be too wide."]}, "run_times": {"this_property": ["Our DFT code, r²SCAN single point with Bader charges (5 atoms, 384 k-points): 8 s on 4 vCPUs (AMD EPYC)."]}}